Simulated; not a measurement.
{"formula": "Y3Si2S8Br", "space_group": "C2/c", "property": "Bader charges", "method": {"name": "r²SCAN, with Bader's analysis of the density", "program": "our DFT code", "known_error": "In our tests on over 100 crystals, our DFT code's and VASP's mean charges of an element differed by 0.01 e in the median, and by about 0.3 e at most, in perchlorates, where our DFT code's match a calculation with all the electrons."}, "notes": ["Sites are numbered by element in the order of the structure's list, and are given only where an element's atoms differ by 0.05 e or more.", "A Bader charge is not an oxidation state: in a salt it's usually smaller, and in an alloy it also counts how the atoms share the space.", "Our own script averages the atoms' charges, and gives any maximum of the density on a bond between two like atoms of a non-metal or metalloid to those atoms.", "The remaining notes are on the crystal's structure and ground state.", "The gap in r²SCAN is typically 20 to 30% too narrow, by our tests."], "structure": {"cell": {"a": 15.784, "b": 7.437, "c": 10.773, "beta": 101.38}, "sites": [["Y", "4e", 0, 0.1455, 0.25], ["Y", "8f", 0.204, 0.3719, 0.6789], ["Si", "8f", 0.1559, 0.0392, 0.0198], ["S", "8f", 0.0688, 0.174, 0.5258], ["S", "8f", 0.141, 0.2604, 0.1375], ["S", "8f", 0.1425, 0.0948, 0.8247], ["S", "8f", 0.218, 0.4383, 0.4105], ["Br", "4e", 0, 0.5193, 0.25]], "relaxed_in": "r²SCAN", "starting_structure": "a guess, made by putting other elements into another crystal's structure, and relaxing or resizing it with learned potentials"}, "values": {"mean_charges_e": {"Y": 2.08, "Si": 2.73, "S": -1.38, "Br": -0.69}, "charges_of_unlike_sites_e": {"S1": -1.35, "S2": -1.38, "S3": -1.4, "S4": -1.38}, "mean_basin_volumes_Å3": {"Y": 14.9, "Si": 5.3, "S": 27.4, "Br": 35.5}}, "ground_state": {"method": "r²SCAN", "program": "our DFT code", "energy_above_hull_meV_per_atom": 17, "magnetic_order": "none"}, "run_times": {"this_property": ["Our DFT code, r²SCAN single point with Bader charges (28 atoms, 72 k-points): 29 s on 16 vCPUs (Intel Xeon)."]}}